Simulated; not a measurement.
{"formula": "YNb3S6", "space_group": "P6_3/mcm", "property": "Bader charges", "method": {"name": "r²SCAN, with Bader's analysis of the density", "program": "our DFT code", "known_error": "In our tests on over 100 crystals, our DFT code's and VASP's mean charges of an element differed by 0.01 e in the median, and by about 0.3 e at most, in perchlorates, where our DFT code's match a calculation with all the electrons."}, "notes": ["A Bader charge is not an oxidation state: in a salt it's usually smaller, and in an alloy it also counts how the atoms share the space.", "Our own script averages the atoms' charges, and gives any maximum of the density on a bond between two like atoms of a non-metal or metalloid to those atoms."], "values": {"mean_charges_e": {"Y": 2.02, "Nb": 1.52, "S": -1.1}, "mean_basin_volumes_Å3": {"Y": 15.0, "Nb": 13.4, "S": 24.5}}, "structure": {"cell": {"a": 5.821, "c": 13.78}, "sites": [["Y", "2b", 0, 0, 0], ["Nb", "2a", 0, 0, 0.25], ["Nb", "4c", "1/3", "2/3", 0.25], ["S", "12k", 0.3374, 0, 0.136]], "relaxed_in": "r²SCAN", "starting_structure": "a guess, made by putting other elements into another crystal's structure, and relaxing or resizing it with learned potentials"}, "ground_state": {"method": "r²SCAN", "program": "our DFT code", "energy_above_hull_meV_per_atom": 0, "magnetic_order": "none"}, "notes_on_the_results": {"notes": ["The remaining notes are on the crystal's structure and ground state.", "At its size, the gap in r²SCAN is typically 20 to 40% too narrow, by our tests, and can be under half the real one."]}, "run_times": {"this_property": ["Our DFT code, r²SCAN single point with Bader charges (20 atoms, 147 k-points): 29 s on 4 vCPUs (AMD EPYC)."]}}